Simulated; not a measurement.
{"series": "Wet etching by F⁻, with 2 further water molecules: Si(GeH₃)–GeH₃, with H or OH on the centre", "what_changes": "the number of OH groups on the centre", "about": "These values are gathered from the members' own records, and the series may have further members that aren't given here. A pair of members is compared in the methods that have both. The methods disagree on it if two put it in opposite orders, each by more than any stated margin, and it's otherwise too close to tell if one is within that margin. Signs are counted likewise. A percentage is null where the mean size is within the margin. Agreement between methods doesn't show that they're right.", "quantities": [{"quantity": "the free-energy barrier at 25 °C, in kJ/mol, as the largest rise from the separate reactants, their complex or an intermediate", "methods_and_checks": ["Each cluster is a free molecule, whose name gives the bond that breaks after a dash, or as atoms 1 and 2 of its SMILES, and one step's rate isn't a film's etch rate. The functionals' values are def2-TZVPD single points by PySCF 2.15.1, in SMD water unless another continuum is named, on B3LYP-D4's structures, which a learned potential proposed, and with B3LYP-D4's vibrations. Any CCSD(T) is Psi4 1.11's DLPNO, with MP2's correction to the basis limit and ωB97M-V's solvation. The separate reactants are the cluster alone, and the etchant with its waters, each at 1 mol/L but for water, which is pure. Every method's barrier is along the path whose top is the lowest found by ωB97M-V, though it may start from a minimum beside that path, and every method's highest free energy is on that same path, which needn't be the lowest by the other methods. These calculations missed their check against measurements. ωB97M-V's barriers are 13 kJ/mol (17%) off on average for molecules in water, and order 49 of 53 clearly different pairs rightly, but its differences are about as far off as the measured ones are large. Against films' etch rates it's 27 kJ/mol (30%) off for Si, Ge and their compounds, and 44 (54%) too low for metals' oxides. It orders only 24 of 35 clear pairs of films rightly, and wrongly makes nitride faster than silica in dilute HF, and Ge slower than Si in H₂O₂."], "members": [{"member": "SiH₂(GeH₃)–GeH₃", "note": "Associative. Its record lists a doubt.", "ωB97M-V": 63.2, "PBE0-D3(BJ)": 73.1, "r²SCAN-D4": 60.3, "LC-ωPBE-D3(BJ)": 81.7, "CCSD(T)": 72.2, "ωB97M-V in C-PCM": 54.8}, {"member": "Si(GeH₃)(OH)₂–GeH₃", "note": "Associative.", "ωB97M-V": 18.7, "PBE0-D3(BJ)": 29.8, "r²SCAN-D4": 24.5, "LC-ωPBE-D3(BJ)": 34.5, "ωB97M-V in C-PCM": 16.4}], "agreement": {"margin": 4.0, "all methods": {"on_each_member's_sign": {"agree": 2, "disagree": 0}, "on_each_pair's_order": {"agree": 1, "disagree": 0}}, "PBE0-D3(BJ) against ωB97M-V": {"on_each_member's_sign": {"agree": 2, "disagree": 0}, "on_each_pair's_order": {"agree": 1, "disagree": 0}, "mean_difference": 10.5, "mean_absolute_difference_as_percent_of_the_mean_size": 25.6, "mean_absolute_difference_in_changes_between_members_as_percent_of_their_mean_size": 2.7}, "r²SCAN-D4 against ωB97M-V": {"on_each_member's_sign": {"agree": 2, "disagree": 0}, "on_each_pair's_order": {"agree": 1, "disagree": 0}, "mean_difference": 1.45, "mean_absolute_difference_as_percent_of_the_mean_size": 10.6, "mean_absolute_difference_in_changes_between_members_as_percent_of_their_mean_size": 19.6}, "LC-ωPBE-D3(BJ) against ωB97M-V": {"on_each_member's_sign": {"agree": 2, "disagree": 0}, "on_each_pair's_order": {"agree": 1, "disagree": 0}, "mean_difference": 17.1, "mean_absolute_difference_as_percent_of_the_mean_size": 41.9, "mean_absolute_difference_in_changes_between_members_as_percent_of_their_mean_size": 6.1}, "ωB97M-V in C-PCM against ωB97M-V": {"on_each_member's_sign": {"agree": 2, "disagree": 0}, "on_each_pair's_order": {"agree": 1, "disagree": 0}, "mean_difference": -5.35, "mean_absolute_difference_as_percent_of_the_mean_size": 13.1, "mean_absolute_difference_in_changes_between_members_as_percent_of_their_mean_size": 13.7}}}, {"quantity": "the path's highest free energy above the separate reactants at 25 °C, in kJ/mol", "methods_and_checks": ["Each cluster is a free molecule, whose name gives the bond that breaks after a dash, or as atoms 1 and 2 of its SMILES, and one step's rate isn't a film's etch rate. The functionals' values are def2-TZVPD single points by PySCF 2.15.1, in SMD water unless another continuum is named, on B3LYP-D4's structures, which a learned potential proposed, and with B3LYP-D4's vibrations. Any CCSD(T) is Psi4 1.11's DLPNO, with MP2's correction to the basis limit and ωB97M-V's solvation. The separate reactants are the cluster alone, and the etchant with its waters, each at 1 mol/L but for water, which is pure. Every method's barrier is along the path whose top is the lowest found by ωB97M-V, though it may start from a minimum beside that path, and every method's highest free energy is on that same path, which needn't be the lowest by the other methods. These calculations missed their check against measurements. ωB97M-V's barriers are 13 kJ/mol (17%) off on average for molecules in water, and order 49 of 53 clearly different pairs rightly, but its differences are about as far off as the measured ones are large. Against films' etch rates it's 27 kJ/mol (30%) off for Si, Ge and their compounds, and 44 (54%) too low for metals' oxides. It orders only 24 of 35 clear pairs of films rightly, and wrongly makes nitride faster than silica in dilute HF, and Ge slower than Si in H₂O₂."], "members": [{"member": "SiH₂(GeH₃)–GeH₃", "ωB97M-V": 63.2, "PBE0-D3(BJ)": 73.1, "r²SCAN-D4": 60.3, "LC-ωPBE-D3(BJ)": 81.7, "CCSD(T)": 72.2, "ωB97M-V in C-PCM": 54.8}, {"member": "Si(GeH₃)(OH)₂–GeH₃", "ωB97M-V": 18.7, "PBE0-D3(BJ)": 26.5, "r²SCAN-D4": 16.3, "LC-ωPBE-D3(BJ)": 34.5, "ωB97M-V in C-PCM": 14.2}], "agreement": {"margin": 4.0, "all methods": {"on_each_member's_sign": {"agree": 2, "disagree": 0}, "on_each_pair's_order": {"agree": 1, "disagree": 0}}, "PBE0-D3(BJ) against ωB97M-V": {"on_each_member's_sign": {"agree": 2, "disagree": 0}, "on_each_pair's_order": {"agree": 1, "disagree": 0}, "mean_difference": 8.85, "mean_absolute_difference_as_percent_of_the_mean_size": 21.6, "mean_absolute_difference_in_changes_between_members_as_percent_of_their_mean_size": 4.7}, "r²SCAN-D4 against ωB97M-V": {"on_each_member's_sign": {"agree": 2, "disagree": 0}, "on_each_pair's_order": {"agree": 1, "disagree": 0}, "mean_difference": -2.65, "mean_absolute_difference_as_percent_of_the_mean_size": 6.5, "mean_absolute_difference_in_changes_between_members_as_percent_of_their_mean_size": 1.1}, "LC-ωPBE-D3(BJ) against ωB97M-V": {"on_each_member's_sign": {"agree": 2, "disagree": 0}, "on_each_pair's_order": {"agree": 1, "disagree": 0}, "mean_difference": 17.1, "mean_absolute_difference_as_percent_of_the_mean_size": 41.9, "mean_absolute_difference_in_changes_between_members_as_percent_of_their_mean_size": 6.1}, "ωB97M-V in C-PCM against ωB97M-V": {"on_each_member's_sign": {"agree": 2, "disagree": 0}, "on_each_pair's_order": {"agree": 1, "disagree": 0}, "mean_difference": -6.45, "mean_absolute_difference_as_percent_of_the_mean_size": 15.8, "mean_absolute_difference_in_changes_between_members_as_percent_of_their_mean_size": 8.8}}}]}